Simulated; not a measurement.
{"formula": "KY2OsO6", "space_group": "P2_1/c", "property": "orbital make-up of the electronic states", "method": {"name": "r²SCAN, with Löwdin's projections of the states", "program": "our DFT code", "known_error": "In our tests on 61 crystals, our DFT code and VASP agreed within 0.05 eV on a centre and 1 point on a share nine times in ten, but another choice of orbitals often changes a share by 10 to 60% of itself, and typically moves a centre by 0.1 eV, or by 0.3 for an early metal's d and 0.7 for a metal's p."}, "notes": ["Our DFT code projects the states on free atoms' orbitals, made orthogonal by Löwdin's method, and our own script averages over energy, so counts and shares are approximate.", "A shell's centre is the mean energy of the middle 80% of its filled states, over all its element's atoms, and its marks are the means around their 10% and 90% points. Its count includes its share of the bonds, so a formally empty shell has one too.", "What a shell has below the lowest energy that is counted, as in the 2s bands of N, O and F, is left out, so its count can be short.", "Energies are from the valence-band top, and states are counted down to −12 eV, or −17 for K 3p. A shell may have gaps between its marks, so its centre is a mean and needn't be a level. Weight in a distant band can pull a mark far out, and the centre too.", "The shares of the highest filled and the lowest empty state are means over any states that are degenerate with them. Those within 0.3 eV can differ, since a flatter band nearby can outweigh that state.", "The rest of the states lies in shells that aren't named, such as most elements' outer s, or in no orbital, as between the atoms. Most metals' empty p shells aren't projected on, so their neighbours' counts and shares take in part of that weight.", "The d shell of Y is wide enough to take in part of the neighbours' states, so its weight in the filled states can be too high.", "These states are calculated without spin–orbit coupling, which would split Os 5d.", "The remaining notes are on the crystal's structure and ground state.", "With spin–orbit coupling a gap in r²SCAN is usually too narrow, so it needn't be nearer the real one than the gap without.", "The magnetic orders were compared without spin–orbit coupling, which is strong on Os, and can change which is lowest.", "r²SCAN can choose the wrong magnetic order, or give one to a crystal that really has none."], "caution": "The crystal's structure or ground state is in some doubt; see the notes after the results.", "values": {"filled_shells": {"K 3p": {"electrons_per_atom": 5.9, "centre_eV": -12.77, "lower_mark_eV": -12.9, "upper_mark_eV": -12.5}, "Y 4d": {"electrons_per_atom": 1.1, "centre_eV": -3.82, "lower_mark_eV": -6.0, "upper_mark_eV": -1.7}, "Os 5d": {"electrons_per_atom": 5.2, "centre_eV": -4.29, "lower_mark_eV": -6.3, "upper_mark_eV": -0.2}, "O 2p": {"electrons_per_atom": 4.9, "centre_eV": -3.38, "lower_mark_eV": -5.8, "upper_mark_eV": -1.6}}, "shares_within_0.3_eV_of_the_valence_band_top_percent": {"Os 5d": 48, "O 2p": 45, "Y 4d": 4, "the rest": 3}, "shares_within_0.3_eV_of_the_conduction_band_bottom_percent": {"Os 5d": 66, "O 2p": 25, "Y 4d": 6, "the rest": 3}, "shares_of_the_highest_filled_state_percent": {"Os 5d": 48, "O 2p": 46, "Y 4d": 4, "the rest": 3}, "shares_of_the_lowest_empty_state_percent": {"Os 5d": 67, "O 2p": 24, "Y 4d": 5, "the rest": 4}}, "structure": {"cell": {"a": 5.529, "b": 5.715, "c": 10.603, "beta": 123.68}, "sites": [["K", "2a", 0, 0, 0], ["Y", "4e", 0.212, 0.0626, 0.7498], ["Os", "2d", 0.5, 0, 0.5], ["O", "4e", 0.1495, 0.184, 0.4101], ["O", "4e", 0.2407, 0.7311, 0.3927], ["O", "4e", 0.494, 0.0926, 0.3149]], "relaxed_in": "r²SCAN", "starting_structure": "a guess, made by putting other elements into a known structure and scaling its cell"}, "ground_state": {"method": "r²SCAN", "program": "our DFT code", "energy_above_hull_meV_per_atom": 127, "magnetic_order": "antiferromagnetic"}, "notes_on_the_results": {"notes": ["The highest energy at which K 3p holds most of the states is −12.58 eV, and the next band begins 6.00 eV above that.", "The remaining notes are on the crystal's structure and ground state.", "The crystal's relaxation moved far from the starting structure.", "Started from a learned potential's guess instead, DFT relaxes the crystal into another form, with space group Pmn2_1 and 14.28 Å³ per atom, which is 49 meV per atom lower, and which the energy above the hull doesn't count.", "Without a U, the gap in r²SCAN of a compound with moments on an open d shell can be several times too narrow."]}, "run_times": {"this_property": ["Our DFT code, r²SCAN single point with density of states (20 atoms, 75 k-points, 700-point k-mesh for the density of states, spin-polarised): 3.7 min on 16 vCPUs (Intel Xeon)."]}}